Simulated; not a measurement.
{"formula": "AgScP2O7", "space_group": "P2_1/c", "property": "orbital make-up of the electronic states", "method": {"name": "r²SCAN, with Löwdin's projections of the states", "program": "our DFT code", "known_error": "In our tests on 61 crystals, our DFT code and VASP agreed within 0.05 eV on a centre and 1 point on a share nine times in ten, but another choice of orbitals often changes a share by 10 to 60% of itself, and typically moves a centre by 0.1 eV, or by 0.3 for an early metal's d and 0.7 for a metal's p."}, "notes": ["Our DFT code projects the states on free atoms' orbitals, made orthogonal by Löwdin's method, and our own script averages over energy, so counts and shares are approximate.", "A shell's centre is the mean energy of the middle 80% of its filled states, over all its element's atoms, and its marks are the means around their 10% and 90% points. Its count includes its share of the bonds, so a formally empty shell has one too.", "What a shell has below the lowest energy that is counted, as in the 2s bands of N, O and F, is left out, so its count can be short.", "Energies are from the valence-band top, and states are counted down to −12 eV. A shell may have gaps between its marks, so its centre is a mean and needn't be a level. Weight in a distant band can pull a mark far out, and the centre too.", "The shares of the highest filled and the lowest empty state are means over any states that are degenerate with them. Those within 0.3 eV can differ, since a flatter band nearby can outweigh that state.", "The d shell of Sc is wide enough to take in part of the neighbours' states, so its weight in the filled states can be too high.", "The remaining notes are on the crystal's structure and ground state.", "r²SCAN puts Cu's and Ag's filled d levels too high, so such a compound's gap is typically 0.8 to 1.5 eV too narrow, and can close."], "caution": "Some of these results are doubtful; see the notes after them.", "structure": {"cell": {"a": 7.446, "b": 8.224, "c": 9.851, "beta": 111.59}, "sites": [["Ag", "4e", 0.2043, 0.0249, 0.1886], ["Sc", "4e", 0.2405, 0.0081, 0.7462], ["P", "4e", 0.1772, 0.7108, 0.9515], ["P", "4e", 0.4231, 0.2462, 0.0409], ["O", "4e", 0.0421, 0.5881, 0.8491], ["O", "4e", 0.1372, 0.6148, 0.3945], ["O", "4e", 0.1918, 0.6994, 0.1085], ["O", "4e", 0.3161, 0.1354, 0.6001], ["O", "4e", 0.3164, 0.2113, 0.8805], ["O", "4e", 0.3815, 0.6592, 0.9428], ["O", "4e", 0.482, 0.0923, 0.1344]], "relaxed_in": "r²SCAN", "starting_structure": "a guess, made by putting other elements into another crystal's structure, and relaxing or resizing it with learned potentials"}, "values": {"filled_shells": {"Ag 4d": {"electrons_per_atom": 9.9, "centre_eV": -0.79, "lower_mark_eV": -2.4, "upper_mark_eV": -0.1}, "Sc 3d": {"electrons_per_atom": 1.1, "centre_eV": -4.09, "lower_mark_eV": -7.0, "upper_mark_eV": -1.5}, "P 3p": {"electrons_per_atom": 1.1, "centre_eV": -5.82, "lower_mark_eV": -9.3, "upper_mark_eV": -3.0}, "O 2p": {"electrons_per_atom": 5.0, "centre_eV": -3.47, "lower_mark_eV": -6.9, "upper_mark_eV": -1.1}}, "shares_within_0.3_eV_of_the_valence_band_top_percent": {"Ag 4d": 68, "O 2p": 28, "Sc 3d": 1, "the rest": 3}, "shares_within_0.3_eV_of_the_conduction_band_bottom_percent": {"O 2p": 6, "Sc 3d": 3, "Ag 4d": 1, "the rest": 90}, "shares_of_the_highest_filled_state_percent": {"Ag 4d": 64, "O 2p": 33, "P 3p": 1, "the rest": 3}, "shares_of_the_lowest_empty_state_percent": {"O 2p": 4, "Sc 3d": 2, "Ag 4d": 1, "the rest": 93}}, "ground_state": {"method": "r²SCAN", "program": "our DFT code", "energy_above_hull_meV_per_atom": 0, "magnetic_order": "none"}, "notes_on_the_results": {"notes": ["The rest of the states lies in shells that aren't named, such as most elements' outer s, or in no orbital, as between the atoms. At the conduction-band bottom it is so large that the named shells are a poor description. Most metals' empty p shells aren't projected on, so their neighbours' counts and shares take in part of that weight."]}, "run_times": {"this_property": ["Our DFT code, r²SCAN single point with density of states (44 atoms, 36 k-points, 336-point k-mesh for the density of states): 2.0 min on 16 vCPUs (AMD EPYC)."]}}